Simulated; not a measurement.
{"series": "The slip by 1/3[1 -1 0 0] on (0 0 0 1), in the glide set in wurtzite ZnO, by free carriers", "what_changes": "the free carriers", "about": "These values are gathered from the members' own records, and the series may have further members that aren't given here. A pair of members is compared in the methods that have both. The methods disagree on it if two put it in opposite orders, each by more than any stated margin, and it's otherwise too close to tell if one is within that margin. Signs are counted likewise. A percentage is null where the mean size is within the margin. Agreement between methods doesn't show that they're right.", "quantities": [{"quantity": "the highest energy on the straight path, in mJ/m²", "methods_and_checks": [{"for": ["10×10²⁰ free electrons per cm³", "2×10²⁰ free electrons per cm³", "2×10²⁰ free holes per cm³", "10×10²⁰ free holes per cm³"], "about": "r²SCAN relaxed a member in the DFT code, with plane waves and PAW, and any other functional is a single point on that structure, scaled to its own volume but for HSE06 and TASK. The carriers have a uniform background of opposite charge in place of dopants, in the neutral crystal's lattice. The smearing weakens their binding, and a deep level can draw only on the carriers of this short cell. The energy of slip hasn't been checked against measurements. The effect of strain or of carriers hasn't been checked against measurements."}, {"for": ["none"], "about": "r²SCAN relaxed a member in the DFT code, with plane waves and PAW, and any other functional is a single point on that structure, scaled to its own volume but for HSE06 and TASK. The energy of slip hasn't been checked against measurements."}], "members": [{"member": "10×10²⁰ free electrons per cm³", "r2SCAN": 1004.0, "HSE06": 1002.0, "PBEsol": 948.0, "LDA": 1054.0}, {"member": "2×10²⁰ free electrons per cm³", "r2SCAN": 1011.0, "HSE06": 1015.0, "PBEsol": 952.0, "LDA": 1060.0}, {"member": "none", "r2SCAN": 1014.0, "HSE06": 1020.0, "PBEsol": 953.0, "LDA": 1062.0}, {"member": "2×10²⁰ free holes per cm³", "r2SCAN": 1003.0, "HSE06": 1006.0, "PBEsol": 944.0, "LDA": 1052.0}, {"member": "10×10²⁰ free holes per cm³", "r2SCAN": 983.0, "HSE06": 982.0, "PBEsol": 928.0, "LDA": 1034.0}], "agreement": {"margin": 5.0, "all methods": {"on_each_member's_sign": {"agree": 5, "disagree": 0}, "on_each_pair's_order": {"agree": 6, "disagree": 0, "too_close_to_tell": 4}}, "HSE06 against r2SCAN": {"on_each_member's_sign": {"agree": 5, "disagree": 0}, "on_each_pair's_order": {"agree": 8, "disagree": 0, "too_close_to_tell": 2}, "mean_difference": 2.0, "mean_absolute_difference_as_percent_of_the_mean_size": 0.3, "mean_absolute_difference_in_changes_between_members_as_percent_of_their_mean_size": 30.0}, "PBEsol against r2SCAN": {"on_each_member's_sign": {"agree": 5, "disagree": 0}, "on_each_pair's_order": {"agree": 6, "disagree": 0, "too_close_to_tell": 4}, "mean_difference": -58.0, "mean_absolute_difference_as_percent_of_the_mean_size": 5.8, "mean_absolute_difference_in_changes_between_members_as_percent_of_their_mean_size": 21.4}, "LDA against r2SCAN": {"on_each_member's_sign": {"agree": 5, "disagree": 0}, "on_each_pair's_order": {"agree": 8, "disagree": 0, "too_close_to_tell": 2}, "mean_difference": 49.4, "mean_absolute_difference_as_percent_of_the_mean_size": 4.9, "mean_absolute_difference_in_changes_between_members_as_percent_of_their_mean_size": 10.0}}}]}